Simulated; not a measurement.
{"series": "Adsorption of HfCl4 on rutile SnO₂(110)", "what_changes": "how the surface is ended", "about": "These values are gathered from the members' own records, and the series may have further members that aren't given here. A pair of members is compared in the methods that have both. The methods disagree on it if two put it in opposite orders, each by more than any stated margin, and it's otherwise too close to tell if one is within that margin. Signs are counted likewise. A percentage is null where the mean size is within the margin. Agreement between methods doesn't show that they're right.", "quantities": [{"quantity": "adsorption energy, in eV", "methods_and_checks": ["Plane-wave PAW DFT, with one adsorbate in a periodic slab's cell. A learned potential proposed the poses, r²SCAN+rVV10 relaxed the best, and the other functionals took its lowest structure, which they relaxed again on metals and left as it was elsewhere, so another form may be lower in them. Each value is for the lowest structure found in which the adsorbate stays whole, counted from the clean slab and the free adsorbate, and is negative for binding. A member that reacted in every start, or in effect in its lowest structure, is missing. Reactions weren't searched for and no barrier was calculated, so a member with no remark on a lower product may be only metastable too. Members can also differ in their cell, as each one's coverage shows, and unlike surfaces in their slab's thickness and in how fully they're ended."], "members": [{"member": "bare rutile SnO₂(110)", "note": "0.8 per nm²; Hf bonded to the surface's O at 2.08 Å, with 2 Hf–Cl bonds much stretched; the search also met a lower product of a reaction, at -4.23 eV in r²SCAN+rVV10; its class is unchecked against measurements; its own record has a doubt", "r²SCAN+rVV10": -3.27, "rev-vdW-DF2": -2.65, "RPBE-D3": -2.39, "HSE06-D3": -3.46, "ωB97M-V": -3.54}, {"member": "fluorinated rutile SnO₂(110), with 4.7 terminal F and 4.7 bridging F per nm²", "note": "0.8 per nm²; Hf bonded to the surface's F at 2.08 Å, with 1 Hf–Cl bond much stretched, with 1 Sn–F bond of the slab opened; its class is unchecked against measurements; its own record has a doubt", "r²SCAN+rVV10": -1.43, "rev-vdW-DF2": -1.05, "RPBE-D3": -0.76, "HSE06-D3": -1.44, "ωB97M-V": -1.5}, {"member": "hydroxylated rutile SnO₂(110), with 4.7 terminal OH and 4.7 bridging OH per nm²", "note": "0.8 per nm²; Hf bonded to the surface's O at 2.19 Å, hydrogen-bonded; its class is unchecked against measurements", "r²SCAN+rVV10": -1.91, "rev-vdW-DF2": -1.42, "RPBE-D3": -1.28, "HSE06-D3": -2.13, "ωB97M-V": -2.15}], "agreement": {"margin": 0.05, "all methods": {"on_each_member's_sign": {"agree": 3, "disagree": 0}, "on_each_pair's_order": {"agree": 3, "disagree": 0}}, "rev-vdW-DF2 against r²SCAN+rVV10": {"on_each_member's_sign": {"agree": 3, "disagree": 0}, "on_each_pair's_order": {"agree": 3, "disagree": 0}, "mean_difference": 0.497, "mean_absolute_difference_as_percent_of_the_mean_size": 22.5, "mean_absolute_difference_in_changes_between_members_as_percent_of_their_mean_size": 13.0}, "RPBE-D3 against r²SCAN+rVV10": {"on_each_member's_sign": {"agree": 3, "disagree": 0}, "on_each_pair's_order": {"agree": 3, "disagree": 0}, "mean_difference": 0.727, "mean_absolute_difference_as_percent_of_the_mean_size": 33.0, "mean_absolute_difference_in_changes_between_members_as_percent_of_their_mean_size": 13.6}, "HSE06-D3 against r²SCAN+rVV10": {"on_each_member's_sign": {"agree": 3, "disagree": 0}, "on_each_pair's_order": {"agree": 3, "disagree": 0}, "mean_difference": -0.14, "mean_absolute_difference_as_percent_of_the_mean_size": 6.4, "mean_absolute_difference_in_changes_between_members_as_percent_of_their_mean_size": 11.4}, "ωB97M-V against r²SCAN+rVV10": {"on_each_member's_sign": {"agree": 3, "disagree": 0}, "on_each_pair's_order": {"agree": 3, "disagree": 0}, "mean_difference": -0.193, "mean_absolute_difference_as_percent_of_the_mean_size": 8.8, "mean_absolute_difference_in_changes_between_members_as_percent_of_their_mean_size": 10.9}}}]}